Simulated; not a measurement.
{"formula": "LaGaOS2", "space_group": "Pca2_1", "property": "dielectric response", "method": {"name": "r²SCAN perturbation theory, at 0 K", "program": "dft", "known_error": "In our tests against measurements, in r²SCAN, electronic permittivities of main-group and closed-shell compounds were typically 4% too high (65 crystals), and static ones under 20 were 4% off (85, mostly measured at room temperature)."}, "notes": ["The indices and the reflectance, at normal incidence, hold well below the gap and above the vibrations, and the polarisability is by Clausius and Mossotti's relation. A single permittivity is a mean over directions, and the single index and the reflectance follow from the mean electronic permittivity. The principal indices are listed lowest first, and the birefringence is their spread.", "Tensors have x along a and y in the plane of a and b, and a Born tensor is that of the atom at its site's listed position, with a row for each direction of the field. An element's sites are numbered in the structure's order.", "The listed frequencies are harmonic, at Γ and transverse, with each degenerate set given once. Stability away from Γ wasn't calculated.", "The static permittivity is for a cell that keeps its shape, so it leaves out any part from a piezoelectric strain.", "The remaining notes are on the crystal's structure and ground state.", "The gap in r²SCAN is typically 20 to 30% too narrow, by our tests."], "caution": "The crystal's structure or ground state is in some doubt; see the notes after the results.", "structure": {"cell": {"a": 5.909, "b": 11.695, "c": 5.845}, "sites": [["La", "4a", 0.0011, 0.103, 0], ["Ga", "4a", 0.0758, 0.4009, 0.4155], ["O", "4a", 0.2495, 0.9991, 0.2479], ["S", "4a", 0.0091, 0.7745, 0.0024], ["S", "4a", 0.048, 0.4197, 0.0204]], "relaxed_in": "r²SCAN", "starting_structure": "a guess, made by putting other elements into another crystal's structure, and relaxing or resizing it with learned potentials"}, "values": {"static_permittivity": 14.5, "electronic_permittivity": 5.41, "ionic_permittivity": 9.11, "refractive_index": 2.33, "principal_refractive_indices": [2.283, 2.332, 2.365], "birefringence": 0.081, "reflectance_below_the_gap": 0.159, "electronic_polarisability_Å3_per_formula_unit": 14.4, "static_permittivity_tensor": [[15.5, 0, 0], [0, 12.3, 0], [0, 0, 15.8]], "electronic_permittivity_tensor": [[5.21, 0, 0], [0, 5.59, 0], [0, 0, 5.44]], "born_charges_e": [{"site": "La", "mean": 4.43, "tensor": [[4.49, 0.02, -0.01], [-0.06, 4.34, -0.03], [0.01, 0.04, 4.47]]}, {"site": "Ga", "mean": 2.59, "tensor": [[2.38, -0.28, -0.09], [0.25, 2.68, -0.23], [0.28, 0.3, 2.71]]}, {"site": "O", "mean": -3.08, "tensor": [[-3.11, 0.04, -0.06], [0.03, -3.05, 0], [0.02, 0.01, -3.07]]}, {"site": "S1", "mean": -2.0, "tensor": [[-1.87, -0.29, -0.04], [-0.25, -2.23, -0.2], [0, -0.09, -1.9]]}, {"site": "S2", "mean": -1.94, "tensor": [[-1.89, 0.54, 0.17], [0.3, -1.74, 0.29], [0.21, 0.38, -2.2]]}], "infrared_active_frequencies_cm-1": [52, 55, 89, 90, 107, 109, 112, 117, 120, 135, 142, 149, 156, 157, 157, 172, 172, 181, 184, 201, 202, 225, 255, 258, 272, 277, 277, 284, 295, 298, 310, 320, 339, 346, 360, 361, 383, 399, 417, 446, 495, 513], "permittivity_that_each_adds": [0.34, 0.21, 0.91, 0.08, 0.05, 0.09, 0.0, 0.01, 0.04, 0.03, 0.06, 1.05, 1.2, 0.11, 0.04, 0.02, 0.04, 0.0, 0.0, 0.0, 0.0, 0.05, 0.01, 0.0, 0.02, 1.51, 1.44, 0.11, 0.0, 0.31, 0.07, 0.18, 0.05, 0.15, 0.01, 0.16, 0.66, 0.0, 0.0, 0.0, 0.08, 0.0], "other_optical_frequencies_cm-1": [106, 108, 112, 117, 122, 130, 155, 177, 271, 292, 317, 368, 412, 415, 508], "highest_polar_longitudinal_frequency_cm-1": 522}, "ground_state": {"method": "r²SCAN", "program": "dft", "energy_above_hull_meV_per_atom": 0, "magnetic_order": "none"}, "notes_on_the_results": {"notes": ["Of the 9.11 that the ions add to the mean permittivity, 1.51 comes from the vibration at 277 cm⁻¹ (kinetic energy 90% O), 1.44 from that at 277 cm⁻¹ (91% O) and 1.20 from that at 156 cm⁻¹ (77% S and 18% Ga). The lowest vibration that adds 0.1 or more is at 52 cm⁻¹ (40% Ga, 38% La and 19% S), and adds 0.34. The polar vibrations' mean frequency, weighted by what each adds and taken over inverse squares, is 135 cm⁻¹.", "The lowest optical vibration's kinetic energy is 40% Ga, 38% La and 19% S, and the highest one's 97% O.", "The remaining notes are on the crystal's structure and ground state.", "Learned potentials relaxed some other structures of this formula and put them higher, and DFT didn't calculate them, so one may still be lower."]}, "run_times": {"this_property": ["r²SCAN DFPT Γ-point phonons, permittivity and Born charges with their ground state (20 atoms, 48 k-points, further k-points of its own for the field's response): 2.2 min on 16 vCPUs (Intel Xeon)."]}}